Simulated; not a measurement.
{"series": "Reactions of RhCp(CO) in the gas: oxidative addition", "what_changes": "the other molecule", "about": "These values are gathered from the members' own records, and the series may have further members that aren't given here. A pair of members is compared in the methods that have both. The methods disagree on it if two put it in opposite orders, each by more than any stated margin, and it's otherwise too close to tell if one is within that margin. Signs are counted likewise. A percentage is null where the mean size is within the margin. Agreement between methods doesn't show that they're right.", "quantities": [{"quantity": "the reaction's enthalpy at 298 K, in kJ/mol", "methods_and_checks": ["Single points in def2-TZVPD in PySCF, on ωB97X-D3(BJ) structures (or in a few cases ωB97X-V's) that the learned potential OrbMol-v2 proposed, with harmonic thermal terms. Each is one reaction of free molecules in the gas, which was listed by rule, and the pair may react faster in another way. Against measurements on small molecules, ωB97M-V missed three of our five marks. Its reaction enthalpies are off by 7 kJ/mol on average (8%) in 27 cases with no transition metal, which passed, and by 20 (24%) in 14 with one, which missed. Its 16 rates of abstraction are off threefold on average, which passed. Its 12 other rates are off twentyfold, and their changes between like cases by 106%, which missed. The worst are its only two of transition metals: Ti(NMe2)4 with NH3 is ten million times too slow, for no known reason, and Fe(CO)4 with H2, which changes spin, 20,000 times too fast. Its 20 activation energies are off by 7 kJ/mol (42%), which missed. In that order CCSD(T), which lacks that Ti case, is off by 6%, 16%, elevenfold, eightfold and 21%. Four more cases have no calculated rate. Nearly all the rates are of silanes and germanes, and none is of Mo, W, Ru, Rh or Ir, nor of an exchange between centres, a silylation, an addition to an oxo or a transfer of O."], "members": [{"member": "RhCp(CO) + CH3CH2I → Rh(C2H5)CpI(CO) (Cp is cyclopentadienyl, C5H5)", "note": "Its own record has doubts.", "ωB97M-V": -188.8, "PW6B95-D3(BJ)": -186.6, "PBE0-D3(BJ)": -194.7, "r²SCAN-D4": -210.7}, {"member": "RhCp(CO) + CH3OH → RhH(CH3O)Cp(CO) (Cp is cyclopentadienyl, C5H5)", "note": "Its own record has doubts.", "ωB97M-V": -45.6, "PW6B95-D3(BJ)": -40.1, "PBE0-D3(BJ)": -47.7, "r²SCAN-D4": -80.8}, {"member": "RhCp(CO) + CH4 → RhH(CH3)Cp(CO) (Cp is cyclopentadienyl, C5H5)", "note": "Its own record has doubts.", "ωB97M-V": -67.0, "PW6B95-D3(BJ)": -57.3, "PBE0-D3(BJ)": -72.5, "r²SCAN-D4": -90.1}, {"member": "RhCp(CO) + GeH4 → RhH(GeH3)Cp(CO) (Cp is cyclopentadienyl, C5H5)", "note": "Its own record has doubts.", "ωB97M-V": -201.0, "PW6B95-D3(BJ)": -194.7, "PBE0-D3(BJ)": -209.9, "r²SCAN-D4": -221.1}, {"member": "RhCp(CO) + H2 → RhH2Cp(CO) (Cp is cyclopentadienyl, C5H5)", "note": "Its own record has doubts.", "ωB97M-V": -154.1, "PW6B95-D3(BJ)": -141.9, "PBE0-D3(BJ)": -158.7, "r²SCAN-D4": -171.1}, {"member": "RhCp(CO) + H2O → RhHCp(OH)(CO) (Cp is cyclopentadienyl, C5H5)", "note": "Its own record has doubts.", "ωB97M-V": -39.0, "PW6B95-D3(BJ)": -32.2, "PBE0-D3(BJ)": -38.4, "r²SCAN-D4": -67.7}, {"member": "RhCp(CO) + H2S → RhHCp(SH)(CO) (Cp is cyclopentadienyl, C5H5)", "note": "Its own record has doubts.", "ωB97M-V": -146.4, "PW6B95-D3(BJ)": -141.8, "PBE0-D3(BJ)": -154.5, "r²SCAN-D4": -170.0}, {"member": "RhCp(CO) + HBr → RhHCpBr(CO) (Cp is cyclopentadienyl, C5H5)", "note": "Its own record has doubts.", "ωB97M-V": -182.6, "PW6B95-D3(BJ)": -177.2, "PBE0-D3(BJ)": -186.5, "r²SCAN-D4": -201.0}, {"member": "RhCp(CO) + HCl → RhHCpCl(CO) (Cp is cyclopentadienyl, C5H5)", "note": "Its own record has doubts.", "ωB97M-V": -154.8, "PW6B95-D3(BJ)": -148.5, "PBE0-D3(BJ)": -156.8, "r²SCAN-D4": -174.6}, {"member": "RhCp(CO) + HF → RhHCpF(CO) (Cp is cyclopentadienyl, C5H5)", "note": "Its own record has doubts.", "ωB97M-V": -66.4, "PW6B95-D3(BJ)": -59.2, "PBE0-D3(BJ)": -61.9, "r²SCAN-D4": -93.6}, {"member": "RhCp(CO) + HI → RhHCpI(CO) (Cp is cyclopentadienyl, C5H5)", "note": "Its own record has doubts.", "ωB97M-V": -206.5, "PW6B95-D3(BJ)": -203.1, "PBE0-D3(BJ)": -213.8, "r²SCAN-D4": -224.9}, {"member": "RhCp(CO) + N2H4 → Rh(NH2)2Cp(CO) (Cp is cyclopentadienyl, C5H5)", "note": "Its own record has doubts.", "ωB97M-V": -118.9, "PW6B95-D3(BJ)": -118.3, "PBE0-D3(BJ)": -123.3, "r²SCAN-D4": -165.9}, {"member": "RhCp(CO) + PH3 → RhH(PH2)Cp(CO) (Cp is cyclopentadienyl, C5H5)", "note": "Its own record has doubts.", "ωB97M-V": -165.2, "PW6B95-D3(BJ)": -161.3, "PBE0-D3(BJ)": -177.8, "r²SCAN-D4": -192.7}, {"member": "RhCp(CO) + Si2H6 → Rh(SiH3)2Cp(CO) (Cp is cyclopentadienyl, C5H5)", "note": "Its own record has doubts.", "ωB97M-V": -261.3, "PW6B95-D3(BJ)": -251.9, "PBE0-D3(BJ)": -262.7, "r²SCAN-D4": -273.5}, {"member": "RhCp(CO) + SiH2Cl2 → Rh(SiH2Cl)CpCl(CO) (Cp is cyclopentadienyl, C5H5)", "note": "Its own record has doubts.", "ωB97M-V": -146.2, "PW6B95-D3(BJ)": -144.1, "PBE0-D3(BJ)": -152.9, "r²SCAN-D4": -160.8}, {"member": "RhCp(CO) + SiH2Cl2 → RhH(SiHCl2)Cp(CO) (Cp is cyclopentadienyl, C5H5)", "note": "Its own record has doubts.", "ωB97M-V": -228.1, "PW6B95-D3(BJ)": -219.5, "PBE0-D3(BJ)": -236.5, "r²SCAN-D4": -247.0}, {"member": "RhCp(CO) + SiH4 → RhH(SiH3)Cp(CO) (Cp is cyclopentadienyl, C5H5)", "note": "Its own record has doubts.", "ωB97M-V": -201.2, "PW6B95-D3(BJ)": -193.3, "PBE0-D3(BJ)": -210.6, "r²SCAN-D4": -221.8}, {"member": "RhCp(CO) + SiHCl3 → RhH(SiCl3)Cp(CO) (Cp is cyclopentadienyl, C5H5)", "note": "Its own record has doubts.", "ωB97M-V": -233.5, "PW6B95-D3(BJ)": -223.4, "PBE0-D3(BJ)": -240.2, "r²SCAN-D4": -249.2}], "agreement": {"margin": 4.0, "all methods": {"on_each_member's_sign": {"agree": 18, "disagree": 0}, "on_each_pair's_order": {"agree": 141, "disagree": 1, "too_close_to_tell": 11}}, "PW6B95-D3(BJ) against ωB97M-V": {"on_each_member's_sign": {"agree": 18, "disagree": 0}, "on_each_pair's_order": {"agree": 146, "disagree": 0, "too_close_to_tell": 7}, "mean_difference": 6.23, "mean_absolute_difference_as_percent_of_the_mean_size": 4.0, "mean_absolute_difference_in_changes_between_members_as_percent_of_their_mean_size": 4.8}, "PBE0-D3(BJ) against ωB97M-V": {"on_each_member's_sign": {"agree": 18, "disagree": 0}, "on_each_pair's_order": {"agree": 144, "disagree": 0, "too_close_to_tell": 9}, "mean_difference": -5.16, "mean_absolute_difference_as_percent_of_the_mean_size": 3.7, "mean_absolute_difference_in_changes_between_members_as_percent_of_their_mean_size": 6.0}, "r²SCAN-D4 against ωB97M-V": {"on_each_member's_sign": {"agree": 18, "disagree": 0}, "on_each_pair's_order": {"agree": 144, "disagree": 1, "too_close_to_tell": 8}, "mean_difference": -22.8, "mean_absolute_difference_as_percent_of_the_mean_size": 14.6, "mean_absolute_difference_in_changes_between_members_as_percent_of_their_mean_size": 11.4}}}, {"quantity": "the enthalpy of the fastest path's highest saddle over the free reactants at 298 K, in kJ/mol", "methods_and_checks": ["Single points in def2-TZVPD in PySCF, on ωB97X-D3(BJ) structures (or in a few cases ωB97X-V's) that the learned potential OrbMol-v2 proposed, with harmonic thermal terms. Each is one reaction of free molecules in the gas, which was listed by rule, and the pair may react faster in another way. Against measurements on small molecules, ωB97M-V missed three of our five marks. Its reaction enthalpies are off by 7 kJ/mol on average (8%) in 27 cases with no transition metal, which passed, and by 20 (24%) in 14 with one, which missed. Its 16 rates of abstraction are off threefold on average, which passed. Its 12 other rates are off twentyfold, and their changes between like cases by 106%, which missed. The worst are its only two of transition metals: Ti(NMe2)4 with NH3 is ten million times too slow, for no known reason, and Fe(CO)4 with H2, which changes spin, 20,000 times too fast. Its 20 activation energies are off by 7 kJ/mol (42%), which missed. In that order CCSD(T), which lacks that Ti case, is off by 6%, 16%, elevenfold, eightfold and 21%. Four more cases have no calculated rate. Nearly all the rates are of silanes and germanes, and none is of Mo, W, Ru, Rh or Ir, nor of an exchange between centres, a silylation, an addition to an oxo or a transfer of O."], "members": [{"member": "RhCp(CO) + CH3CH2I → Rh(C2H5)CpI(CO) (Cp is cyclopentadienyl, C5H5)", "note": "Its own record has doubts.", "ωB97M-V": -14.8, "PW6B95-D3(BJ)": -27.2, "PBE0-D3(BJ)": -31.6, "r²SCAN-D4": -47.6}, {"member": "RhCp(CO) + CH3OH → RhH(CH3O)Cp(CO) (Cp is cyclopentadienyl, C5H5)", "note": "Its own record has doubts.", "ωB97M-V": 11.0, "PW6B95-D3(BJ)": 12.5, "PBE0-D3(BJ)": 3.1, "r²SCAN-D4": -28.3}, {"member": "RhCp(CO) + CH4 → RhH(CH3)Cp(CO) (Cp is cyclopentadienyl, C5H5)", "note": "Its own record has doubts.", "ωB97M-V": -25.9, "PW6B95-D3(BJ)": -18.7, "PBE0-D3(BJ)": -34.1, "r²SCAN-D4": -44.9}, {"member": "RhCp(CO) + H2O → RhHCp(OH)(CO) (Cp is cyclopentadienyl, C5H5)", "note": "Its own record has doubts.", "ωB97M-V": 19.4, "PW6B95-D3(BJ)": 20.8, "PBE0-D3(BJ)": 11.9, "r²SCAN-D4": -17.1}, {"member": "RhCp(CO) + H2S → RhHCp(SH)(CO) (Cp is cyclopentadienyl, C5H5)", "note": "Its own record has doubts.", "ωB97M-V": -94.2, "PW6B95-D3(BJ)": -96.6, "PBE0-D3(BJ)": -106.2, "r²SCAN-D4": -113.8}, {"member": "RhCp(CO) + HF → RhHCpF(CO) (Cp is cyclopentadienyl, C5H5)", "note": "Its own record has doubts.", "ωB97M-V": 9.6, "PW6B95-D3(BJ)": 12.2, "PBE0-D3(BJ)": 7.1, "r²SCAN-D4": -22.2}], "agreement": {"margin": 4.0, "all methods": {"on_each_member's_sign": {"agree": 3, "disagree": 3}, "on_each_pair's_order": {"agree": 13, "disagree": 1, "too_close_to_tell": 1}}, "PW6B95-D3(BJ) against ωB97M-V": {"on_each_member's_sign": {"agree": 6, "disagree": 0}, "on_each_pair's_order": {"agree": 13, "disagree": 1, "too_close_to_tell": 1}, "mean_difference": -0.35, "mean_absolute_difference_as_percent_of_the_mean_size": 15.7, "mean_absolute_difference_in_changes_between_members_as_percent_of_their_mean_size": 16.1}, "PBE0-D3(BJ) against ωB97M-V": {"on_each_member's_sign": {"agree": 5, "disagree": 0, "too_close_to_tell": 1}, "on_each_pair's_order": {"agree": 13, "disagree": 0, "too_close_to_tell": 2}, "mean_difference": -9.15, "mean_absolute_difference_as_percent_of_the_mean_size": 31.4, "mean_absolute_difference_in_changes_between_members_as_percent_of_their_mean_size": 12.1}, "r²SCAN-D4 against ωB97M-V": {"on_each_member's_sign": {"agree": 3, "disagree": 3}, "on_each_pair's_order": {"agree": 13, "disagree": 0, "too_close_to_tell": 2}, "mean_difference": -29.8, "mean_absolute_difference_as_percent_of_the_mean_size": 102.3, "mean_absolute_difference_in_changes_between_members_as_percent_of_their_mean_size": 21.8}}}]}